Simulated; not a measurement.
{"formula": "Ba3BiP", "space_group": "Pnma", "property": "infrared spectrum", "method": {"name": "r²SCAN+rVV10, from the harmonic vibrations at Γ and the Born charges, with the response to a field in r²SCAN", "program": "dft", "known_error": "In our tests of r²SCAN on 200 measured infrared and Raman lines of 41 crystals, half of the frequencies were within 1.6% and nine in ten within 7%, soft ones worst, but no intensity was compared with a measurement."}, "notes": ["By symmetry, the optical modes are 7Ag + 5B1g + 7B2g + 5B3g, seen in Raman spectra alone; 9B1u + 7B2u + 9B3u, seen in infrared spectra alone; and 8Au, seen in neither.", "Only a few kinds of bond are examined in naming a mode's motion, so it may also stretch others.", "The lines are at their harmonic, transverse frequencies. Stability away from Γ wasn't calculated. Intensities are areas, averaged over directions and for a mole of the formula as it's written. A relative one has the largest as 100, and is null where symmetry forbids the line. Brackets give the direction of the field that is absorbed. Only the main shares of the kinetic energy are given.", "The values leave out spin–orbit coupling."], "caution": "The crystal's structure or ground state is in some doubt; see the notes after the results.", "values": {"infrared_active_lines": 25, "strongest_line_cm-1": 181, "its_intensity_km_per_mol": 458, "total_intensity_km_per_mol": 1736, "highest_polar_longitudinal_frequency_cm-1": 244, "lines": [{"frequency_cm-1": 20, "symmetry": "Au", "relative_intensity": null, "raman_active": false, "kinetic_energy": "Ba 68%, Bi 31%"}, {"frequency_cm-1": 34, "symmetry": "B2u (∥ b)", "relative_intensity": 9, "raman_active": false, "kinetic_energy": "Ba 78%, Bi 20%"}, {"frequency_cm-1": 35, "symmetry": "B1g", "relative_intensity": null, "raman_active": true, "kinetic_energy": "Ba 74%, Bi 26%"}, {"frequency_cm-1": 38, "symmetry": "Ag", "relative_intensity": null, "raman_active": true, "kinetic_energy": "Ba 55%, Bi 45%"}, {"frequency_cm-1": 38, "symmetry": "B3u (∥ a)", "relative_intensity": 3, "raman_active": false, "kinetic_energy": "Bi 52%, Ba 46%"}, {"frequency_cm-1": 40, "symmetry": "B2g", "relative_intensity": null, "raman_active": true, "kinetic_energy": "Bi 65%, Ba 35%"}, {"frequency_cm-1": 40, "symmetry": "B1u (∥ c)", "relative_intensity": 0, "raman_active": false, "kinetic_energy": "Ba 54%, Bi 44%"}, {"frequency_cm-1": 42, "symmetry": "Au", "relative_intensity": null, "raman_active": false, "kinetic_energy": "Ba 62%, Bi 38%"}, {"frequency_cm-1": 42, "symmetry": "B3g", "relative_intensity": null, "raman_active": true, "kinetic_energy": "Bi 51%, Ba 49%"}, {"frequency_cm-1": 43, "symmetry": "Ag", "relative_intensity": null, "raman_active": true, "kinetic_energy": "Ba 66%, Bi 34%"}, {"frequency_cm-1": 47, "symmetry": "B1g", "relative_intensity": null, "raman_active": true, "kinetic_energy": "Ba 63%, Bi 37%"}, {"frequency_cm-1": 47, "symmetry": "B1u (∥ c)", "relative_intensity": 8, "raman_active": false, "kinetic_energy": "Ba 86%"}, {"frequency_cm-1": 53, "symmetry": "B2g", "relative_intensity": null, "raman_active": true, "kinetic_energy": "Ba 83%, Bi 17%"}, {"frequency_cm-1": 56, "symmetry": "B3g", "relative_intensity": null, "raman_active": true, "kinetic_energy": "Ba 57%, Bi 43%"}, {"frequency_cm-1": 56, "symmetry": "B3u (∥ a)", "relative_intensity": 0, "raman_active": false, "kinetic_energy": "Ba 85%"}, {"frequency_cm-1": 56, "symmetry": "Ag", "relative_intensity": null, "raman_active": true, "kinetic_energy": "Ba 69%, Bi 31%"}, {"frequency_cm-1": 58, "symmetry": "B3u (∥ a)", "relative_intensity": 3, "raman_active": false, "kinetic_energy": "Ba 74%, Bi 25%"}, {"frequency_cm-1": 59, "symmetry": "Au", "relative_intensity": null, "raman_active": false, "kinetic_energy": "Ba 69%, Bi 21%"}, {"frequency_cm-1": 60, "symmetry": "B2u (∥ b)", "relative_intensity": 6, "raman_active": false, "kinetic_energy": "Ba 56%, Bi 34%"}, {"frequency_cm-1": 61, "symmetry": "Ag", "relative_intensity": null, "raman_active": true, "kinetic_energy": "Ba 54%, Bi 46%"}, {"frequency_cm-1": 63, "symmetry": "B2g", "relative_intensity": null, "raman_active": true, "kinetic_energy": "Bi 63%, Ba 37%"}, {"frequency_cm-1": 63, "symmetry": "B1u (∥ c)", "relative_intensity": 3, "raman_active": false, "kinetic_energy": "Bi 50%, Ba 47%"}, {"frequency_cm-1": 65, "symmetry": "Au", "relative_intensity": null, "raman_active": false, "kinetic_energy": "Ba 85%"}, {"frequency_cm-1": 73, "symmetry": "B3u (∥ a)", "relative_intensity": 1, "raman_active": false, "kinetic_energy": "Ba 59%, Bi 33%"}, {"frequency_cm-1": 74, "symmetry": "B2u (∥ b)", "relative_intensity": 0, "raman_active": false, "kinetic_energy": "Ba 83%"}, {"frequency_cm-1": 75, "symmetry": "B2g", "relative_intensity": null, "raman_active": true, "kinetic_energy": "Ba 66%, Bi 34%"}, {"frequency_cm-1": 79, "symmetry": "B1g", "relative_intensity": null, "raman_active": true, "kinetic_energy": "Ba 72%, Bi 28%"}, {"frequency_cm-1": 81, "symmetry": "B1u (∥ c)", "relative_intensity": 0, "raman_active": false, "kinetic_energy": "Ba 67%, Bi 29%"}, {"frequency_cm-1": 88, "symmetry": "B3u (∥ a)", "relative_intensity": 0, "raman_active": false, "kinetic_energy": "Ba 81%, Bi 17%"}, {"frequency_cm-1": 88, "symmetry": "B1u (∥ c)", "relative_intensity": 3, "raman_active": false, "kinetic_energy": "Ba 92%"}, {"frequency_cm-1": 88, "symmetry": "Ag", "relative_intensity": null, "raman_active": true, "kinetic_energy": "Ba 97%"}, {"frequency_cm-1": 89, "symmetry": "B3g", "relative_intensity": null, "raman_active": true, "kinetic_energy": "Ba 94%"}, {"frequency_cm-1": 89, "symmetry": "B2u (∥ b)", "relative_intensity": 8, "raman_active": false, "kinetic_energy": "Ba 89%"}, {"frequency_cm-1": 89, "symmetry": "Au", "relative_intensity": null, "raman_active": false, "kinetic_energy": "Ba 86%"}, {"frequency_cm-1": 89, "symmetry": "B1g", "relative_intensity": null, "raman_active": true, "kinetic_energy": "Ba 97%"}, {"frequency_cm-1": 92, "symmetry": "Ag", "relative_intensity": null, "raman_active": true, "kinetic_energy": "Ba 83%, Bi 17%"}, {"frequency_cm-1": 93, "symmetry": "Ag", "relative_intensity": null, "raman_active": true, "kinetic_energy": "Ba 76%, Bi 24%"}, {"frequency_cm-1": 93, "symmetry": "B3g", "relative_intensity": null, "raman_active": true, "kinetic_energy": "Ba 100%"}, {"frequency_cm-1": 95, "symmetry": "B3u (∥ a)", "relative_intensity": 15, "raman_active": false, "kinetic_energy": "Ba 72%, Bi 26%"}, {"frequency_cm-1": 96, "symmetry": "B1u (∥ c)", "relative_intensity": 7, "raman_active": false, "kinetic_energy": "Ba 73%, Bi 23%"}, {"frequency_cm-1": 97, "symmetry": "B2g", "relative_intensity": null, "raman_active": true, "kinetic_energy": "Ba 92%"}, {"frequency_cm-1": 100, "symmetry": "B2g", "relative_intensity": null, "raman_active": true, "kinetic_energy": "Ba 88%"}, {"frequency_cm-1": 115, "symmetry": "B1g", "relative_intensity": null, "raman_active": true, "kinetic_energy": "Ba 95%"}, {"frequency_cm-1": 122, "symmetry": "B2g", "relative_intensity": null, "raman_active": true, "kinetic_energy": "Ba 99%"}, {"frequency_cm-1": 127, "symmetry": "B3g", "relative_intensity": null, "raman_active": true, "kinetic_energy": "Ba 100%"}, {"frequency_cm-1": 178, "symmetry": "B1u (∥ c)", "relative_intensity": 61, "raman_active": false, "kinetic_energy": "P 89%", "motion": "stretches Ba–P"}, {"frequency_cm-1": 179, "symmetry": "B2u (∥ b)", "relative_intensity": 23, "raman_active": false, "kinetic_energy": "P 84%, Ba 16%", "motion": "stretches Ba–P"}, {"frequency_cm-1": 180, "symmetry": "Au", "relative_intensity": null, "raman_active": false, "kinetic_energy": "P 88%", "motion": "stretches Ba–P"}, {"frequency_cm-1": 181, "symmetry": "B3u (∥ a)", "relative_intensity": 100, "raman_active": false, "kinetic_energy": "P 85%", "motion": "stretches Ba–P"}, {"frequency_cm-1": 196, "symmetry": "Au", "relative_intensity": null, "raman_active": false, "kinetic_energy": "P 85%", "motion": "stretches Ba–P"}, {"frequency_cm-1": 199, "symmetry": "B2u (∥ b)", "relative_intensity": 44, "raman_active": false, "kinetic_energy": "P 90%", "motion": "stretches Ba–P"}, {"frequency_cm-1": 211, "symmetry": "B3u (∥ a)", "relative_intensity": 4, "raman_active": false, "kinetic_energy": "P 97%", "motion": "stretches Ba–P"}, {"frequency_cm-1": 212, "symmetry": "B1u (∥ c)", "relative_intensity": 33, "raman_active": false, "kinetic_energy": "P 96%", "motion": "stretches Ba–P"}, {"frequency_cm-1": 215, "symmetry": "B2u (∥ b)", "relative_intensity": 37, "raman_active": false, "kinetic_energy": "P 96%", "motion": "stretches Ba–P"}, {"frequency_cm-1": 222, "symmetry": "Au", "relative_intensity": null, "raman_active": false, "kinetic_energy": "P 97%", "motion": "stretches Ba–P"}, {"frequency_cm-1": 228, "symmetry": "B1u (∥ c)", "relative_intensity": 0, "raman_active": false, "kinetic_energy": "P 98%", "motion": "stretches Ba–P"}, {"frequency_cm-1": 240, "symmetry": "B3u (∥ a)", "relative_intensity": 8, "raman_active": false, "kinetic_energy": "P 96%", "motion": "stretches Ba–P"}]}, "structure": {"cell": {"a": 8.824, "b": 11.883, "c": 8.239}, "sites": [["Ba", "4c", 0.0473, 0.25, 0.1125], ["Ba", "8d", 0.1937, 0.0573, 0.6896], ["Bi", "4c", 0.427, 0.25, 0.9758], ["P", "4a", 0, 0, 0]], "relaxed_in": "r²SCAN+rVV10", "starting_structure": "a guess, made by putting other elements into another crystal's structure, and relaxing or resizing it with learned potentials"}, "ground_state": {"method": "r²SCAN+rVV10", "program": "dft", "energy_above_hull_meV_per_atom": 0, "magnetic_order": "none"}, "notes_on_the_results": {"notes": ["The Born charges, as means over directions and each element's atoms, are 2.22 for Ba, −3.01 for Bi and −3.66 for P. A line's dipole needn't follow from the mean Born charges, since their principal values run from 1.69 to 2.67 for Ba.", "The remaining notes are on the crystal's structure and ground state.", "Learned potentials relaxed some other structures of this formula and put them higher, and DFT didn't calculate them, so one may still be lower.", "Spin–orbit coupling narrows the gap in r²SCAN+rVV10 little, if at all. In our tests on such compounds of Pb, Bi or Po, that gap was typically 20 to 30% narrower than HSE06's, which may itself be too wide."]}, "run_times": {"this_property": ["r²SCAN+rVV10 finite-difference Γ-point phonons with their ground state (20 atoms, 36 k-points): 9.1 min on 16 vCPUs (Intel Xeon).", "r²SCAN DFPT permittivity and Born charges with their ground state (20 atoms, 36 k-points, further k-points of its own for the field's response): 94 s on 16 vCPUs (AMD EPYC).", "Together these used 2.8 vCPU-hours."]}}